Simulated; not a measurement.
{"formula": "SrIrIn", "space_group": "C2/m", "property": "Bader charges", "method": {"name": "r²SCAN, with Bader's analysis of the density", "program": "our DFT code", "known_error": "In our tests on over 100 crystals, our DFT code's and VASP's mean charges of an element differed by 0.01 e in the median, and by about 0.3 e at most, in perchlorates, where our DFT code's match a calculation with all the electrons."}, "notes": ["A Bader charge is not an oxidation state: in a salt it's usually smaller, and in an alloy it also counts how the atoms share the space.", "Our own script averages the atoms' charges, and gives any maximum of the density on a bond between two like atoms of a non-metal or metalloid to those atoms.", "Electrons between the atoms, as in an electride, count as an atom's unless the density has a maximum there.", "The values leave out spin–orbit coupling."], "caution": "The crystal's structure or ground state is in some doubt; see the notes after the results.", "values": {"mean_charges_e": {"Sr": 1.35, "Ir": -1.36, "In": 0.01}, "mean_basin_volumes_Å3": {"Sr": 19.4, "Ir": 29.2, "In": 26.5}}, "structure": {"cell": {"a": 11.387, "b": 4.446, "c": 7.675, "beta": 129.36}, "sites": [["Sr", "4i", 0.0726, 0, 0.3209], ["Ir", "4i", 0.369, 0, 0.3213], ["In", "4i", 0.3052, 0, 0.9052]], "relaxed_in": "r²SCAN", "starting_structure": "a guess, made by putting other elements into another crystal's structure, and relaxing or resizing it with learned potentials"}, "ground_state": {"method": "r²SCAN", "program": "our DFT code", "energy_above_hull_meV_per_atom": 13, "magnetic_order": "none"}, "notes_on_the_results": {"notes": ["The remaining notes are on the crystal's structure and ground state.", "Learned potentials relaxed some other structures of this formula and put them higher, and DFT didn't calculate them, so one may still be lower."]}, "run_times": {"this_property": ["Our DFT code, r²SCAN single point with Bader charges (6 atoms, 672 k-points): 31 s on 4 vCPUs (AMD EPYC)."]}}